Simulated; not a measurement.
{"property": "energy of slip along a plane", "host": "AlN", "host_structure": "wurtzite", "slip": "slip by 1/3[1 -1 0 0] on (0 0 0 1), in the glide set", "condition": "+3% of normal strain", "series": ["The slip by 1/3[1 -1 0 0] on (0 0 0 1), in the glide set in wurtzite AlN, by normal strain"], "definition": "It's the generalised stacking-fault energy: the excess over the perfect crystal, for each unit of area, as the crystal above a plane slips on that below. Its highest value is the unstable fault energy, and isn't a dislocation's Peierls barrier. On the straight path the atoms and the cell relax only along the normal. No atom relaxes along the vector, and the plane keeps its smallest cell, so a lower route may exist. Where the plane has unlike gaps between its layers of atoms, the curve is for one of them, which the structure shows. The strain lies along the normal, with the plane's lattice held. Every functional's energy is at r²SCAN's constant normal stress, and counts the work done against that, which is most of the strain's effect, so their agreement on it says little.", "method": "r²SCAN, with plane waves and PAW, in a leaning periodic cell of 16 atoms with no vacuum, and one slip plane in its 21 Å. The learned potential PET-MAD mapped 77 shifts, up to 0.6 Å to either side of the straight path, in the unstrained neutral crystal. It found no route over 4% lower, and r²SCAN's top fell by under 2% when it was shaken and freed sideways. The plane waves faded out smoothly about a cutoff of 510 eV, with Gaussian smearing of 0.05 eV, and energies are taken to zero width. It was relaxed on 9×9×1 k-points, and its energy is on 15×15×1. The DFT code's search for lower electronic states ran on each final structure, and included magnetic ones. HSE06, PBEsol and LDA repeated the highest points and the end as single points on r²SCAN's structures, at 480, 480 and 480 eV. The structures were scaled by 1.002 for PBEsol and 0.994 for LDA, which brings the pure host to that functional's own volume. HSE06 took the coarser mesh, and its energies add r²SCAN's change from that to the finer one. There is no spin–orbit coupling, and no vibration or temperature. Neighbours are listed out to 2.30 Å, or to 1.22 times the nearest one's distance if that is more.", "known_errors": "The energy of slip hasn't been checked against measurements. Cells half as long again moved six curves' tops by 0.3% on average. A search on a wider grid, with about four times the points, found no lower unbroken path for any of 20 curves drawn at random. The effect of strain or of carriers hasn't been checked against measurements.", "geometry_r2SCAN": {"vector_in_the_printed_cells_ang": [0.0, 1.794, 0.0], "its_length_ang": 1.794, "gap_between_the_atomic_planes_ang": 0.631}, "straight_path": {"highest_energy_mJ_per_m2": {"r2SCAN": 2256, "HSE06": 2266, "PBEsol": 2116, "LDA": 2239}, "agreement": "The methods agree on the sign. They span 150, or 7% of their mean size.", "its_share_of_the_vector": 0.5, "steepest_slope_r2SCAN_GPa": 39.35, "curve_r2SCAN": {"share_of_the_vector": [0.1, 0.2, 0.3, 0.4, 0.5, 0.6, 0.7, 0.8, 0.9, 1.0], "energy_mJ_per_m2": [330, 998, 1646, 2090, 2256, 2123, 1713, 1098, 461, 145], "restoring_stress_GPa": [31.98, 39.17, 31.53, 17.34, 0.92, -15.48, -29.63, -37.27, -30.57, 0.0], "expansion_along_the_normal_ang": [0.03, 0.07, 0.13, 0.17, 0.18, 0.18, 0.15, 0.11, 0.06, 0.04], "gap_on_the_mesh_eV": [4.69, 3.96, 3.24, 2.71, 2.5, 2.65, 3.11, 3.67, 4.25, 4.55], "shortest_distance_across_the_plane_ang": ["N–Al 1.83", "N–Al 1.79", "N–Al 1.77", "N–Al 1.76", "N–Al 1.76", "N–Al 1.76", "N–Al 1.77", "N–Al 1.80", "N–Al 1.84", "N–Al 1.91"]}, "at_the_highest_point_r2SCAN": {"on_the_coarser_mesh_mJ_per_m2": 2256, "nearest_inequivalent_atoms": [{"element": "N", "height_ang": -2.96, "neighbours_ang": "3 Al at 1.907, 1 Al at 1.919", "bader_charge_e": -2.49}, {"element": "Al", "height_ang": -2.32, "neighbours_ang": "4 N at 1.907", "bader_charge_e": 2.5}, {"element": "N", "height_ang": -0.41, "neighbours_ang": "2 Al at 1.757, 1 Al at 1.905", "bader_charge_e": -2.46}, {"element": "Al", "height_ang": 0.41, "neighbours_ang": "2 N at 1.757, 1 N at 1.918", "bader_charge_e": 2.46}, {"element": "N", "height_ang": 2.33, "neighbours_ang": "3 Al at 1.907, 1 Al at 1.918", "bader_charge_e": -2.5}, {"element": "Al", "height_ang": 2.98, "neighbours_ang": "3 N at 1.907, 1 N at 1.919", "bader_charge_e": 2.49}], "cell_ang": [[3.107, 0.0, 0.0], [1.554, 2.691, 0.0], [0.0, 0.897, 20.696]], "atoms_ang": ["Al 1.554 0.897 0.321", "N 1.554 0.897 2.240", "Al 3.107 1.794 2.889", "N 3.107 1.794 4.808", "Al 1.554 0.897 5.457", "N 1.554 0.897 7.376", "Al 3.107 1.794 8.021", "N 3.107 1.794 9.927", "Al 1.554 1.794 10.748", "N 1.554 1.794 12.666", "Al 3.107 2.691 13.313", "N 3.107 2.691 15.232", "Al 1.554 1.794 15.881", "N 1.554 1.794 17.800", "Al 3.107 2.691 18.449", "N 3.107 2.691 20.368"]}}, "energy_at_the_straight_path's_end_mJ_per_m2": {"r2SCAN": 145, "HSE06": 161, "PBEsol": 128, "LDA": 134}, "perfect_crystal_r2SCAN": {"space_group": "P6_3mc (186)", "unstrained_cell_to_which_the_indices_refer": {"a_ang": 3.107, "b_ang": 3.107, "c_ang": 4.979, "alpha": 90.0, "beta": 90.0, "gamma": 120.0}, "bulk_modulus_at_fixed_shape_and_sites_GPa": 211, "unstrained_gap_eV": 4.91, "stress_xx_yy_zz_GPa_tension_positive": [2.7, 2.7, 11.4], "atoms": [{"element": "Al", "neighbours_ang": "3 N at 1.901, 1 N at 1.934", "bader_charge_e": 2.49}, {"element": "N", "neighbours_ang": "3 Al at 1.901, 1 Al at 1.934", "bader_charge_e": -2.5}]}, "run_times": ["r²SCAN relaxation of the perfect crystal, in the DFT code (4 atoms): 10 s on 8 vCPUs (AMD EPYC).", "a search of paths of slip on the learned potential PET-MAD (12 atoms): 21 s on 16 vCPUs (AMD EPYC).", "r²SCAN single points of the perfect crystal, in the DFT code (16 atoms): 16 s on 8 vCPUs (AMD EPYC).", "r²SCAN relaxations and single points along a slip, in the DFT code, 2 runs (16 atoms): 124 to 326 s each on 16 vCPUs (Intel Xeon).", "HSE06 single points on r²SCAN's structures, in the DFT code (16 atoms): 125 s on 16 vCPUs (Intel Xeon).", "PBEsol search for the perfect crystal's volume, in the DFT code (4 atoms): 4 s on 8 vCPUs (AMD EPYC).", "PBEsol single points on r²SCAN's structures, in the DFT code (16 atoms): 62 s on 16 vCPUs (Intel Xeon).", "LDA search for the perfect crystal's volume, in the DFT code (4 atoms): 4 s on 8 vCPUs (AMD EPYC).", "LDA single points on r²SCAN's structures, in the DFT code (16 atoms): 57 s on 16 vCPUs (Intel Xeon)."]}